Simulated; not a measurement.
{"series": "Diffusion of the host's own atoms along the Σ17 (530)[001] symmetric tilt boundary of metals", "what_changes": "the host", "about": "These values are gathered from the members' own records, and the series may have further members that aren't given here. A pair of members is compared in the methods that have both. The methods disagree on it if two put it in opposite orders, each by more than any stated margin, and it's otherwise too close to tell if one is within that margin. Signs are counted likewise. A percentage is null where the mean size is within the margin. Agreement between methods doesn't show that they're right.", "quantities": [{"quantity": "activation energy in the easiest direction, in eV", "methods_and_checks": ["r²SCAN forms and saddles in the DFT code, from a learned potential's search, with the other methods as single points on those structures, scaled to their own lattices. They're at 0 K, with one defect in a small periodic cell. Each activation energy counts from the lowest state in its own cell, so a boundary that binds the mover can have a higher one than the crystal and still carry more. H, B, C, N and O were made to travel only as interstitials. This sort missed its lab check, of activation energies in metals. Differences between guests in one metal were off by 0.41 eV, or 148% of their measured size. Differences between metals' self-diffusion were off by 0.50 eV, or 54% of their measured size. Most guests' measurements are of the triple product, which includes segregation, and were compared with the route's top over the guest in the perfect crystal. The median of three of our higher-energy boundaries stood for a polycrystal. Each was taken in its easiest direction, though a real polycrystal needs the harder ones too."], "members": [{"member": "Mo (bcc)", "r²SCAN": 2.27, "PBEsol": 2.3, "RPBE": 2.13}, {"member": "W (bcc)", "r²SCAN": 2.88, "PBEsol": 2.85, "RPBE": 2.62}], "agreement": {"margin": 0.05, "all methods": {"on_each_member's_sign": {"agree": 2, "disagree": 0}, "on_each_pair's_order": {"agree": 1, "disagree": 0}}, "PBEsol against r²SCAN": {"on_each_member's_sign": {"agree": 2, "disagree": 0}, "on_each_pair's_order": {"agree": 1, "disagree": 0}, "mean_difference": 0.0, "mean_absolute_difference_as_percent_of_the_mean_size": 1.2, "mean_absolute_difference_in_changes_between_members_as_percent_of_their_mean_size": 9.8}, "RPBE against r²SCAN": {"on_each_member's_sign": {"agree": 2, "disagree": 0}, "on_each_pair's_order": {"agree": 1, "disagree": 0}, "mean_difference": -0.2, "mean_absolute_difference_as_percent_of_the_mean_size": 7.8, "mean_absolute_difference_in_changes_between_members_as_percent_of_their_mean_size": 19.7}}}, {"quantity": "activation energy in the easiest direction less the perfect crystal's, in eV", "methods_and_checks": ["r²SCAN forms and saddles in the DFT code, from a learned potential's search, with the other methods as single points on those structures, scaled to their own lattices. They're at 0 K, with one defect in a small periodic cell. Each activation energy counts from the lowest state in its own cell, so a boundary that binds the mover can have a higher one than the crystal and still carry more. H, B, C, N and O were made to travel only as interstitials. This sort missed its lab check, of activation energies in metals. Differences between guests in one metal were off by 0.41 eV, or 148% of their measured size. Differences between metals' self-diffusion were off by 0.50 eV, or 54% of their measured size. Most guests' measurements are of the triple product, which includes segregation, and were compared with the route's top over the guest in the perfect crystal. The median of three of our higher-energy boundaries stood for a polycrystal. Each was taken in its easiest direction, though a real polycrystal needs the harder ones too."], "members": [{"member": "Mo (bcc)", "r²SCAN": -2.14, "PBEsol": -1.93, "RPBE": -1.82}, {"member": "W (bcc)", "r²SCAN": -2.61, "PBEsol": -2.3, "RPBE": -2.25}], "agreement": {"margin": 0.05, "all methods": {"on_each_member's_sign": {"agree": 2, "disagree": 0}, "on_each_pair's_order": {"agree": 1, "disagree": 0}}, "PBEsol against r²SCAN": {"on_each_member's_sign": {"agree": 2, "disagree": 0}, "on_each_pair's_order": {"agree": 1, "disagree": 0}, "mean_difference": 0.26, "mean_absolute_difference_as_percent_of_the_mean_size": 10.9, "mean_absolute_difference_in_changes_between_members_as_percent_of_their_mean_size": 21.3}, "RPBE against r²SCAN": {"on_each_member's_sign": {"agree": 2, "disagree": 0}, "on_each_pair's_order": {"agree": 1, "disagree": 0}, "mean_difference": 0.34, "mean_absolute_difference_as_percent_of_the_mean_size": 14.3, "mean_absolute_difference_in_changes_between_members_as_percent_of_their_mean_size": 8.5}}}]}